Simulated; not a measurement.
{"formula": "K2PaPo3", "space_group": "C2/m", "property": "magnetic ordering temperature, exchange couplings and magnons", "method": {"name": "r²SCAN linear response, with a classical Monte Carlo", "program": "The DFT code and UppASD 6.0.2", "known_error": "Our tests had too few crystals with such spins to give its error."}, "notes": ["The spins are turned slightly, with all the electrons free to relax, and the energy is mapped on E = −Σ J e·e over pairs of unit vectors, so a positive J favours parallel spins.", "The response is on a k-mesh of 63 points, with 132 empty bands and a smearing of 0.05 eV.", "The Curie–Weiss temperature is much rougher than an ordering temperature, and can have the wrong sign where couplings compete.", "With the same couplings, quantum spins S would have mean-field and Curie–Weiss temperatures (S + 1)/S times as large as these classical ones.", "The remaining notes are on the crystal's structure and ground state.", "Nearly all the compounds of Po from which the hull is built are copies of like elements' compounds, so a missing competing phase is likelier than usual.", "Few compounds of Pa have been made, so a missing competing phase is likelier than usual.", "A partly filled 5f shell has several states in r²SCAN, and a calculation can end in one that is up to 0.1 eV per atom above the lowest, with another gap and another ranking of the magnetic orders.", "With moments on an open 5f shell, the gap in r²SCAN+rVV10 was typically one to two thirds of HSE06's in our tests, both without spin–orbit coupling, which may narrow them.", "With spin–orbit coupling a gap in r²SCAN+rVV10 is usually too narrow, so it needn't be nearer the real one than the gap without.", "r²SCAN+rVV10 can choose the wrong magnetic order, or give one to a crystal that really has none."], "caution": "Some of these results are doubtful; see the notes after them.", "structure": {"cell": {"a": 8.247, "b": 14.282, "c": 8.652, "beta": 108.62}, "sites": [["K", "2a", 0, 0, 0], ["K", "2d", 0, 0.5, 0.5], ["K", "4g", 0, 0.3452, 0], ["Pa", "4h", 0, 0.1683, 0.5], ["Po", "4i", 0.2107, 0, 0.7161], ["Po", "8j", 0.2435, 0.1815, 0.2783]], "relaxed_in": "r²SCAN+rVV10", "starting_structure": "a guess, made by putting other elements into another crystal's structure, with its cell estimated from like compounds, by learned potentials and a fit to DFT's volumes"}, "values": {"neel_temperature_K": null}, "ground_state": {"method": "r²SCAN+rVV10", "program": "dft", "energy_above_hull_meV_per_atom": 0, "magnetic_order": "antiferromagnetic"}, "notes_on_the_results": {"notes": ["Because of the f moments of Pa, none of the figures below is given as a value.", "In this calculation it is an insulator. Its spins are Pa 1.02 μB, with what they induce around them. Spin–orbit coupling is left out, and the functional describes the f moments of Pa badly, so what follows may be far from the truth.", "The chief couplings in meV, each with the first atom's number of such neighbours and how their spins lie: Pa–Pa −2.10 (2 at 4.74 Å, opposed), −1.98 (1 at 4.81 Å, opposed), −0.09 (6 at 8.25 Å, parallel), −0.04 (2 at 9.86 Å, parallel).", "All of one atom's couplings add up to: Pa +5.75 meV. In such a sum each counts as positive where it favours this order. The model fades them out between 7 and 14 Å, and each sum is of the faded ones, though the chief couplings are given whole. In the model, parallel spins lie 6.3 meV per spin above this order, with the structure held.", "This order isn't quite stable in the model, but cooling it in UppASD finds nothing that is lower by a thousandth of its energy.", "In a classical Monte Carlo (UppASD) it orders at 6.1 K, against 22 K in mean field. In one direction the order has next to no stiffness, so the Monte Carlo's figure depends much on the shape of the sample that was simulated, and isn't given as a value. The Curie–Weiss temperature is −27 K for these classical spins.", "Magnons, by UppASD's linear spin-wave theory without anisotropy: their band is 11 meV wide, and long waves travel at 5.6 km/s in the fastest direction. The long waves' speed in the slowest direction couldn't be settled.", "In our tests this response put near neighbours' couplings up to about 4 meV too far in favour of the order that it started from. With couplings as weak as these, that can decide whether the order is stable, and raise its temperature and its magnons' energies and speeds.", "The remaining notes are on the crystal's structure and ground state.", "The ground state's moments on protactinium are the spins alone, without the orbital moments that spin–orbit coupling brings. The real moments on protactinium, and their order, may be quite different, or they may vanish."]}, "run_times": {"this_property": ["r²SCAN single point (12 atoms, 32 k-points, spin-polarised, light settings): 2.2 min on 4 vCPUs (Intel Xeon).", "r²SCAN single point with exchange couplings (12 atoms, 63 k-points, spin-polarised): 7.2 min on 32 vCPUs (Intel Xeon).", "UppASD, classical Heisenberg Monte Carlo temperature scan with the model's ground state and spin waves (2 spins and 46 couplings per cell, supercells of some thousands of spins): 48 s on 16 vCPUs (AMD EPYC).", "Together these used 4.2 vCPU-hours."]}}